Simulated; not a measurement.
{"material": "P6₃22 Ni₃N(0001) on I4/mmm Ca₄As₂O(101)", "family": "metals on semiconductors and insulators", "design": {"substrate": "Ca4As2O", "film": "Ni3N", "fit": 1}, "method": "One abrupt interface between two stoichiometric slabs in vacuum, at 0 K, with the film strained to the substrate. Indices are on the axes of each space group's standard setting. Each crystal was relaxed beforehand in r²SCAN+rVV10 in VASP. The learned potential PET-MAD ranked its faces and endings, and with D3 chose the arrangement, and but for magnetic metals and some other magnets set the film's thinning and inner displacements and each slab's far face, which DFT holds as they are. r²SCAN+rVV10 in our DFT code (PAW, 480 eV, dipole correction) relaxed up to 6 Å on each side of the interface, and the same atoms of each slab alone, for up to three pairs of endings. The values are those of the pair with the highest work of separation less the cost of its two cuts, which is the potential's less what the bare slabs gain in DFT. Band edges are those of the unstrained bulk crystals in HSE06, plus any spin–orbit shift from r²SCAN in VASP, lined up by the atoms' potentials in each slab's middle, and followed to the interface along any field there.", "check_against_measurements": {"summary": "The barriers were compared with published measurements on 249 pairs, whatever face was measured and with a pair's two barriers related by its measured gap, and were 0.45 eV off for electrons and 0.53 for holes (root mean square), with the largest misses on wide gaps. Their differences between two substrates under one metal beat predicting none, though for electrons only narrowly without the gaps of over 5 eV, but those between two metals on one substrate didn't: they were 0.44 eV off against 0.38, though 70% of those measured at 0.2 eV or more had the right sign. The works were compared with those of 62 pairs, mostly from liquid drops on ceramics or glass and then raised by 28% (the median by which the solid metals' calculated surface energies exceed their liquids' measured surface tensions), and were 0.76 J/m² too high on average, most of all on nitrides, SiC and diamond, and their differences were worse than predicting none (1.04 against 0.54 J/m²). The dipole is unchecked. Where two metals' barriers were calculated to differ by 0.65 eV or more, the measured difference was typically a third of that, so a ranking of metals is the calculation's, and may not hold in real contacts. The 25 electron barriers that were calculated at 0.6 eV or less, with 1.5 eV or more for holes, were 0.5 eV too low on average. About a fifth of the library was added after this comparison: most of its magnets, ordered alloys and semimetals, every crystal of over 24 atoms, and those with Pr, Nd or a noble gas. Eleven electron barriers with those metals, seven of them Cr's, were then 0.77 eV off, or 0.43 without Cr on BN, which was 2.2 eV too low. Three more were stopped unfinished.", "properties": {"electron barrier": {"bar": "missed, with an error in a change of substrate of 0.63 eV, against a bar of 0.40 and 1.31 for predicting no change", "least_change_taken_as_resolved": "0.65 eV"}, "hole barrier": {"bar": "missed, with an error in a change of substrate of 0.80 eV, against a bar of 0.40 and 1.71 for predicting no change", "least_change_taken_as_resolved": "0.8 eV"}}, "failed": {"a barrier's change between two metals on one substrate": "an error of 0.44 eV, against a bar of 0.40 and 0.38 for predicting no change", "work of separation": "an error in a change of 1.04 J/m², against a bar of 0.45 and 0.54 for predicting no change"}}, "known_limit": "Against measurements of liquid metals on crystals with a gap, this method's works of separation did worse than predicting no change. They are those of ideal, clean faces, and can be many times the measured ones, above all on diamond, SiC and nitrides. Our DFT code often warns that a k-mesh, which is shifted off Γ, lacks the crystal's symmetry. For 107 bulk crystals with that warning, the HSE06 gaps were within 0.1 eV of VASP's. Its effect on the slabs is untested.", "warnings": ["Nothing tests whether the two crystals would react, or whether this interface could be grown. Other faces, endings or oxygen contents can give very different values."], "substrate": {"formula": "Ca4As2O", "space_group": "I4/mmm", "lattice_lengths_A": [4.53, 4.53, 15.358], "face": "(101)", "cells_in_the_ending": 1, "outer_planes_before_relaxing": "Ca, As at 0.8 Å, Ca at 1.4 Å, As at 2.0 Å", "hse06_gap_eV": 1.86, "r2scan_rvv10_gap_without_spin_orbit_coupling_eV": 1.55, "spin_orbit_coupling_included": true, "bare_ionisation_energy_eV": 3.29, "bare_electron_affinity_eV": 1.43}, "film": {"formula": "Ni3N", "space_group": "P6_322", "lattice_lengths_A": [4.57, 4.57, 4.228], "face": "(0001)", "cells_in_the_ending": 1, "outer_planes_before_relaxing": "Ni₃, N at 1.1 Å, Ni₃ at 2.1 Å", "note": "The lattice lengths are the unstrained crystal's, and the bare levels the strained film's.", "bare_work_function_eV": 5.29}, "fit": "4 cells of Ni₃N(0001) on 2 of Ca₄As₂O(101), with [11-20] along [010], in 72.5 Å² and 180 atoms; the film is strained by +1.1% and −0.9% in the plane and +0.0% along its normal", "values": {"electron_barrier_eV": 0.74, "hole_barrier_eV": 1.12, "work_of_separation_J_per_m2": 2.0, "shortest_distance_across_A": 2.38, "interface_dipole_eV": 3.12}, "standard_errors": {}, "definitions": {"electron_barrier_eV": "The substrate's conduction edge less the Fermi level.", "hole_barrier_eV": "The Fermi level less the substrate's valence edge.", "work_of_separation_J_per_m2": "The energy to part the interface into two relaxed slabs, with the film still strained.", "shortest_distance_across_A": "The shortest distance between an atom of the substrate and one of the film.", "interface_dipole_eV": "How far joining raises the film's levels against the substrate's, from where a common vacuum level puts them."}, "search": ["the learned potential PET-MAD, with D3's dispersion, relaxed 64 placings of 4 pairs of endings, and has a work of separation of 2.11 J/m² for this one", "Ca₄As₂O ends, before relaxing and in one cell of its face, in Ca, As at 0.8 Å, Ca at 1.4 Å, As at 2.0 Å", "Ni₃N ends, before relaxing and in one cell of its face, in Ni₃, N at 1.1 Å, Ni₃ at 2.1 Å", "Ni₃N is chiral, and the search may have laid it in either hand"], "other_endings": ["in the same DFT with Ni₃N ending in N, Ni₃ at 1.1 Å, N at 2.1 Å, which ranks 0.50 J/m² behind: electron barrier 1.40 eV, hole barrier 0.46 eV, dipole +2.79 eV and work of separation 1.49 J/m² (its joined cell's furthest atom, of Ca, moved 0.70 Å)", "in the same DFT with Ca₄As₂O ending in CaO, Ca at 0.7 Å, As at 1.6 Å, Ca at 2.2 Å, which ranks 0.81 J/m² behind: electron barrier 1.27 eV, hole barrier 0.59 eV, dipole +3.15 eV and work of separation 1.19 J/m² (its joined cell's furthest atom, of Ni, moved 0.61 Å)"], "bonding": "shortest distance across 2.38 Å (Ni–As, the film's atom first); contacts within 1.17 times their covalent radii and 0.7 Å of both atoms' shortest: Ni–As 8.3 per nm² at 2.38–2.51 Å, Ni–Ca 13.8 per nm² at 2.60–2.94 Å", "structure": {"cell_A": [[4.53, 0.0, 0.0], [0.0, 16.012, 0.0], [0.0, 0.0, 51.2]], "symbols": "Ca O Ca As Ca As Ca Ca O Ca As Ca As Ca Ca O Ca As Ca As Ca Ca O Ca As Ca As Ca Ca O Ca As Ca As Ca Ca O Ca As Ca As Ca Ca O Ca As Ca As Ca Ca O Ca As Ca As Ca Ca O Ca As Ca As Ca Ca O Ca As Ca As Ca Ca O Ca As Ca As Ca Ca O Ca As Ca As Ca N Ni Ni Ni N Ni Ni Ni N Ni Ni Ni N Ni Ni Ni N Ni Ni Ni N Ni Ni Ni N Ni Ni Ni N Ni Ni Ni N Ni Ni Ni N Ni Ni Ni N Ni Ni Ni N Ni Ni Ni N Ni Ni Ni N Ni Ni Ni N Ni Ni Ni N Ni Ni Ni N Ni Ni Ni N Ni Ni Ni N Ni Ni Ni N Ni Ni Ni N Ni Ni Ni N Ni Ni Ni N Ni Ni Ni N Ni Ni Ni", "substrate_atoms": 84, "positions_from_the_learned_potential_A": [[2.26, 7.58, 6.6], [4.52, 8.15, 6.73], [2.26, 2.12, 7.8], [2.26, 5.04, 8.28], [4.53, 6.9, 8.69], [4.53, 1.07, 9.41], [0.0, 3.94, 10.26], [2.26, 6.45, 10.96], [4.53, 6.46, 10.96], [2.27, 0.93, 11.69], [2.27, 3.75, 12.52], [0.0, 5.77, 13.12], [2.27, 7.78, 13.71], [0.0, 2.6, 14.54], [2.27, 5.13, 15.29], [0.0, 5.13, 15.29], [-0.0, 7.65, 16.03], [2.27, 2.47, 16.87], [0.0, 4.49, 17.46], [2.27, 6.5, 18.06], [0.0, 1.32, 18.89], [2.27, 3.85, 19.63], [0.0, 3.85, 19.63], [-0.0, 6.37, 20.38], [2.27, 1.19, 21.21], [0.0, 3.2, 21.81], [2.27, 5.22, 22.4], [0.0, 0.04, 23.24], [2.27, 2.56, 23.98], [0.0, 2.56, 23.98], [-0.0, 5.09, 24.72], [0.0, 7.91, 25.56], [0.0, 1.92, 26.15], [2.27, 3.94, 26.75], [2.33, 6.8, 27.49], [2.21, 1.25, 28.36], [4.47, 1.41, 28.4], [0.05, 3.75, 28.88], [0.13, 6.62, 29.57], [4.32, 0.69, 30.7], [1.94, 2.63, 31.23], [2.45, 5.46, 31.04], [4.52, 15.59, 6.6], [2.26, 0.14, 6.73], [4.52, 10.13, 7.8], [4.53, 13.04, 8.28], [2.26, 14.91, 8.69], [2.26, 9.07, 9.41], [2.27, 11.95, 10.26], [4.53, 14.45, 10.96], [2.26, 14.46, 10.96], [-0.0, 8.93, 11.69], [0.0, 11.76, 12.52], [2.27, 13.77, 13.12], [4.53, 15.79, 13.71], [2.27, 10.61, 14.54], [-0.0, 13.13, 15.29], [2.27, 13.13, 15.29], [2.27, 15.66, 16.03], [0.0, 10.48, 16.87], [2.27, 12.49, 17.46], [4.53, 14.51, 18.06], [2.27, 9.33, 18.89], [-0.0, 11.85, 19.63], [2.27, 11.85, 19.63], [2.27, 14.38, 20.38], [0.0, 9.19, 21.21], [2.27, 11.21, 21.81], [4.53, 13.23, 22.4], [2.27, 8.05, 23.24], [-0.0, 10.57, 23.98], [2.27, 10.57, 23.98], [2.27, 13.09, 24.72], [2.27, 15.92, 25.56], [2.27, 9.93, 26.15], [0.01, 11.93, 26.76], [4.5, 14.79, 27.49], [0.06, 9.26, 28.36], [2.33, 9.38, 28.4], [2.28, 11.73, 28.92], [2.22, 14.63, 29.53], [2.39, 8.68, 30.69], [0.21, 10.63, 31.17], [4.49, 13.5, 31.04], [1.8, 2.66, 44.6], [0.29, 5.36, 43.7], [0.29, 2.64, 43.7], [2.5, 4.0, 43.71], [4.04, 4.01, 42.67], [1.03, 4.02, 41.57], [3.32, 2.65, 41.59], [3.26, 5.32, 41.58], [1.78, 2.66, 40.54], [0.3, 5.34, 39.49], [0.26, 2.65, 39.49], [2.52, 4.02, 39.5], [4.05, 4.01, 38.44], [1.04, 4.01, 37.38], [3.31, 2.65, 37.39], [3.26, 5.33, 37.38], [1.79, 2.66, 36.33], [0.37, 5.32, 35.32], [0.28, 2.64, 35.24], [2.57, 3.98, 35.29], [4.1, 4.01, 34.16], [1.1, 4.0, 33.15], [3.38, 2.66, 33.13], [3.29, 5.48, 33.49], [4.07, 14.67, 44.6], [2.55, 1.36, 43.7], [2.56, 14.65, 43.7], [0.23, 16.01, 43.71], [1.78, 0.0, 42.67], [3.29, 0.02, 41.57], [1.05, 14.66, 41.59], [1.0, 1.32, 41.58], [4.05, 14.67, 40.54], [2.56, 1.33, 39.49], [2.52, 14.66, 39.49], [0.26, 0.01, 39.5], [1.78, 0.0, 38.44], [3.32, 0.03, 37.39], [1.05, 14.65, 37.41], [1.01, 1.34, 37.39], [4.07, 14.68, 36.35], [2.58, 1.36, 35.28], [2.52, 14.71, 35.36], [0.3, 0.05, 35.33], [1.81, 0.02, 34.17], [3.42, 15.99, 33.33], [0.97, 14.63, 33.38], [1.08, 1.35, 33.15], [1.8, 10.67, 44.6], [0.29, 13.37, 43.7], [0.29, 10.65, 43.7], [2.5, 12.01, 43.71], [4.04, 12.01, 42.67], [1.03, 12.03, 41.57], [3.32, 10.66, 41.59], [3.26, 13.33, 41.58], [1.78, 10.67, 40.54], [0.3, 13.34, 39.49], [0.26, 10.66, 39.49], [2.52, 12.02, 39.5], [4.05, 12.01, 38.44], [1.04, 12.03, 37.38], [3.28, 10.66, 37.39], [3.27, 13.34, 37.38], [1.74, 10.66, 36.33], [0.29, 13.31, 35.31], [0.21, 10.66, 35.28], [2.49, 11.98, 35.27], [4.0, 12.02, 34.17], [1.01, 12.0, 33.18], [3.25, 10.68, 33.12], [3.16, 13.44, 33.41], [4.07, 6.66, 44.6], [2.55, 9.37, 43.7], [2.56, 6.65, 43.7], [0.23, 8.01, 43.71], [1.78, 8.01, 42.67], [3.29, 8.03, 41.57], [1.05, 6.65, 41.59], [1.0, 9.33, 41.58], [4.05, 6.66, 40.54], [2.56, 9.34, 39.49], [2.52, 6.65, 39.49], [0.26, 8.02, 39.5], [1.78, 8.01, 38.44], [3.3, 8.04, 37.37], [1.03, 6.65, 37.4], [0.98, 9.33, 37.38], [4.05, 6.66, 36.32], [2.51, 9.38, 35.22], [2.48, 6.73, 35.34], [0.23, 8.04, 35.29], [1.72, 8.05, 34.14], [3.3, 7.96, 33.26], [0.98, 6.65, 33.22], [0.9, 9.32, 33.12]], "relaxed_positions_A": [[2.26, 7.58, 6.6], [4.52, 8.15, 6.73], [2.26, 2.12, 7.8], [2.26, 5.04, 8.28], [4.53, 6.9, 8.69], [4.53, 1.07, 9.41], [0.0, 3.94, 10.26], [2.26, 6.45, 10.96], [4.53, 6.46, 10.96], [2.27, 0.93, 11.69], [2.27, 3.75, 12.52], [0.0, 5.77, 13.12], [2.27, 7.78, 13.71], [0.0, 2.6, 14.54], [2.27, 5.13, 15.29], [0.0, 5.13, 15.29], [0.0, 7.65, 16.03], [2.27, 2.47, 16.87], [0.0, 4.49, 17.46], [2.27, 6.5, 18.06], [0.0, 1.32, 18.89], [2.27, 3.85, 19.63], [0.0, 3.85, 19.63], [0.0, 6.37, 20.38], [2.27, 1.19, 21.21], [0.0, 3.2, 21.81], [2.27, 5.22, 22.4], [0.0, 0.04, 23.24], [2.27, 2.56, 23.98], [0.0, 2.56, 23.98], [0.0, 5.09, 24.72], [0.0, 7.91, 25.56], [0.0, 1.92, 26.15], [2.26, 3.93, 26.72], [2.31, 6.78, 27.49], [2.19, 1.27, 28.36], [4.46, 1.46, 28.42], [0.03, 3.78, 28.85], [0.08, 6.64, 29.55], [4.28, 0.73, 30.73], [1.92, 2.65, 31.25], [2.37, 5.49, 31.07], [4.52, 15.59, 6.6], [2.26, 0.14, 6.73], [4.52, 10.13, 7.8], [4.53, 13.04, 8.28], [2.26, 14.91, 8.69], [2.26, 9.07, 9.41], [2.27, 11.95, 10.26], [4.53, 14.45, 10.96], [2.26, 14.46, 10.96], [0.0, 8.93, 11.69], [0.0, 11.76, 12.52], [2.27, 13.77, 13.12], [4.53, 15.79, 13.71], [2.27, 10.61, 14.54], [0.0, 13.13, 15.29], [2.27, 13.13, 15.29], [2.27, 15.66, 16.03], [0.0, 10.48, 16.87], [2.27, 12.49, 17.46], [4.53, 14.51, 18.06], [2.27, 9.33, 18.89], [0.0, 11.85, 19.63], [2.27, 11.85, 19.63], [2.27, 14.38, 20.38], [0.0, 9.19, 21.21], [2.27, 11.21, 21.81], [4.53, 13.23, 22.4], [2.27, 8.05, 23.24], [0.0, 10.57, 23.98], [2.27, 10.57, 23.98], [2.27, 13.09, 24.72], [2.27, 15.92, 25.56], [2.27, 9.93, 26.15], [0.01, 11.93, 26.72], [4.5, 14.78, 27.48], [0.06, 9.28, 28.36], [2.32, 9.45, 28.42], [2.27, 11.77, 28.9], [2.24, 14.65, 29.54], [2.42, 8.71, 30.7], [0.22, 10.64, 31.22], [4.52, 13.53, 31.05], [1.81, 2.64, 44.64], [0.29, 5.35, 43.75], [0.3, 2.63, 43.75], [2.5, 3.99, 43.76], [4.05, 3.99, 42.72], [1.03, 4.01, 41.62], [3.32, 2.63, 41.64], [3.27, 5.31, 41.63], [1.78, 2.64, 40.59], [0.3, 5.32, 39.54], [0.26, 2.63, 39.54], [2.52, 4.0, 39.55], [4.05, 3.99, 38.48], [1.05, 3.99, 37.43], [3.32, 2.63, 37.43], [3.27, 5.31, 37.43], [1.79, 2.64, 36.37], [0.36, 5.3, 35.36], [0.29, 2.63, 35.27], [2.58, 3.95, 35.34], [4.11, 3.99, 34.19], [1.1, 3.97, 33.17], [3.38, 2.69, 33.12], [3.3, 5.45, 33.5], [4.07, 14.65, 44.64], [2.55, 1.34, 43.75], [2.56, 14.64, 43.75], [0.24, 16.0, 43.76], [1.78, -0.01, 42.72], [3.3, 0.0, 41.62], [1.05, 14.64, 41.64], [1.0, 1.3, 41.63], [4.05, 14.65, 40.59], [2.57, 1.32, 39.54], [2.52, 14.64, 39.54], [0.26, -0.0, 39.55], [1.78, -0.01, 38.48], [3.31, 0.01, 37.43], [1.05, 14.63, 37.45], [1.01, 1.32, 37.44], [4.07, 14.66, 36.38], [2.59, 1.33, 35.32], [2.53, 14.68, 35.39], [0.31, 0.02, 35.36], [1.82, 0.01, 34.19], [3.43, 15.98, 33.36], [0.99, 14.62, 33.41], [1.12, 1.33, 33.16], [1.81, 10.65, 44.64], [0.29, 13.35, 43.75], [0.3, 10.63, 43.75], [2.5, 11.99, 43.76], [4.05, 11.99, 42.72], [1.03, 12.01, 41.62], [3.32, 10.64, 41.64], [3.27, 13.31, 41.63], [1.78, 10.65, 40.59], [0.3, 13.33, 39.54], [0.26, 10.64, 39.54], [2.52, 12.01, 39.55], [4.05, 12.0, 38.48], [1.04, 12.01, 37.43], [3.29, 10.65, 37.44], [3.28, 13.32, 37.43], [1.75, 10.64, 36.37], [0.3, 13.3, 35.34], [0.22, 10.66, 35.31], [2.49, 11.96, 35.31], [4.0, 11.99, 34.2], [0.99, 11.99, 33.19], [3.25, 10.69, 33.13], [3.18, 13.42, 33.43], [4.07, 6.65, 44.64], [2.55, 9.35, 43.75], [2.56, 6.63, 43.75], [0.24, 7.99, 43.76], [1.78, 7.99, 42.72], [3.3, 8.01, 41.62], [1.05, 6.64, 41.64], [1.0, 9.31, 41.63], [4.05, 6.65, 40.59], [2.57, 9.32, 39.54], [2.52, 6.64, 39.54], [0.26, 8.0, 39.55], [1.78, 7.99, 38.48], [3.3, 8.02, 37.43], [1.03, 6.64, 37.46], [0.99, 9.32, 37.43], [4.05, 6.65, 36.38], [2.52, 9.35, 35.29], [2.49, 6.69, 35.39], [0.23, 8.02, 35.34], [1.73, 8.03, 34.19], [3.29, 7.96, 33.31], [0.98, 6.63, 33.32], [0.92, 9.3, 33.16]], "largest_force_eV_per_A": 0.019}, "run_times": ["structure search with the learned potential PET-MAD and D3 (180 atoms): 502 s on 16 vCPUs (AMD EPYC).", "r²SCAN+rVV10 potentials and edges of a bulk crystal in our DFT code (7 atoms): 5 s on 16 vCPUs (AMD EPYC).", "HSE06 band edges of a bulk crystal in our DFT code (7 atoms): 9 s on 16 vCPUs (AMD EPYC).", "r²SCAN+rVV10 relaxation of a slab in our DFT code, 7 runs (84 to 180 atoms): 105 to 1,463 s each on 16 vCPUs (AMD EPYC, Intel Xeon).", "r²SCAN+rVV10 single point of a slab in our DFT code, 3 runs (180 atoms): 356 to 711 s each on 60 vCPUs (AMD EPYC, Intel Xeon).", "r²SCAN+rVV10 single point of a slab in our DFT code, 4 runs (84 to 96 atoms): 66 to 150 s each on 16 vCPUs (AMD EPYC, Intel Xeon)."]}